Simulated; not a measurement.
{"reaction": "Ti(CH3)Cl3 + Si2Cl6 → Ti(SiCl3)Cl3 + SiCl3CH3", "what": "Silylation in the gas: CH3 on Ti changes places with SiCl3 on the Si of Si2Cl6.", "about": "One reaction of two uncharged molecules in the gas. The first is a precursor for atomic layer or chemical vapour deposition, a fragment of one or the product of its earlier exchanges, and the other a co-reactant, etchant, by-product or radical that it may meet. Such reactions run where doses overlap, and are only analogues of those on a surface. The reaction was listed by rule, so the same pair may react faster in another way, and its molecules may never have been made. Each is taken as a monomer, though some, such as BH3 and many of Al's, dimerise. Formulas show which atoms are joined, and no multiple bonds.", "method": {"program": "PySCF 2.15.1, in Gaussian basis sets with density fitting. Elements beyond Kr have scalar-relativistic core potentials, and lighter ones no relativity.", "search": "The learned potential OrbMol-v2 searched each molecule's shapes, conformers and spins. It sought the path from random guesses with the bonds half made, and by drawing the free molecules together, and followed each saddle down on both sides. Isomers of one complex are taken to interconvert freely.", "structures": "The lowest few forms of each molecule and the lowest path's saddles were relaxed in ωB97X-D3(BJ), in def2-TZVP with def2-SVP on C and H. So were that path's intermediates, and the reactants' complex and the deepest one where the potential binds them by over 34 kJ/mol, in one whole spin. That functional also gave the harmonic vibrations (by finite differences), the dipoles, the Mayer bond orders and the Hirshfeld charges, whose free atoms are spherical, spin-restricted Hartree–Fock ones.", "energies": "Single points on those structures in def2-TZVPD, with no counterpoise correction. ωB97M-V is the main method, and each molecule has the spin that is lowest in it. Open shells are unrestricted, and so is a singlet saddle, pair's complex or molecule with a partly filled d shell, where ωB97X-D3(BJ) finds that lower. Those states were tested for stability only in that functional, from which the others start. The d⁰ molecules of Cr, Ru and Os were tested too, unless a doubt says otherwise, but are taken as open shells only where all four functionals prefer that by 8 kJ/mol or more, since exact exchange favours it. Other singlet molecules are restricted and untested. r²SCAN has no exact exchange, and usually puts barriers too low. Spin–orbit coupling is left out, but for the levels of free O, OH and halogen atoms, which are from separate first-order PBE0 runs in our DFT code.", "CCSD(T)": "On restricted Hartree–Fock orbitals with a frozen core, in def2-TZVPP, plus MP2's change on going to def2-QZVPP. It isn't extrapolated to a complete basis. Transition metals' outer s and p shells, and the d shells of Ga to Br and In to I, are correlated in these valence bases with no counterpoise correction, which overbinds their saddles and complexes (by up to 26 kJ/mol, or 39%, in a few tests in MP2).", "thermal_terms": "Ideal gases at 1 bar, of rigid rotors with unscaled harmonic vibrations, each in one conformer. The entropy of modes under about 100 cm⁻¹ is damped by Grimme's formula. All the methods share these terms."}, "known_errors": ["Against measurements on small molecules, ωB97M-V missed three of our five marks. Its reaction enthalpies are off by 7 kJ/mol on average (8%) in 27 cases with no transition metal, which passed, and by 20 (24%) in 14 with one, which missed. Its 16 rates of abstraction are off threefold on average, which passed. Its 12 other rates are off twentyfold, and their changes between like cases by 106%, which missed. The worst are its only two of transition metals: Ti(NMe2)4 with NH3 is ten million times too slow, for no known reason, and Fe(CO)4 with H2, which changes spin, 20,000 times too fast. Its 20 activation energies are off by 7 kJ/mol (42%), which missed. In that order CCSD(T), which lacks that Ti case, is off by 6%, 16%, elevenfold, eightfold and 21%. Four more cases have no calculated rate. Nearly all the rates are of silanes and germanes, and none is of Mo, W, Ru, Rh or Ir, nor of an exchange between centres, a silylation, an addition to an oxo or a transfer of O.", "In 47 random cases with a rate, most of them small, a separate search from other random starts gave one over ten times higher in 1 (2%), by 300,000 times, and over ten times lower in 2.", "DFT refines only the potential's lowest saddle for a stage, unless that fails. "], "molecules": {"Ti(CH3)Cl3": {"spin": "singlet", "reacting_bonds": ["Ti–C 2.01 Å, order 1.20"], "dipole_D": 1.74, "symmetry_number": 3}, "Si2Cl6": {"spin": "singlet", "reacting_bonds": ["Si–Si 2.31 Å, order 0.90"], "charges_e": ["Si +0.24"], "dipole_D": 0.0, "symmetry_number": 6}, "Ti(SiCl3)Cl3": {"spin": "singlet", "reacting_bonds": ["Ti–Si 2.50 Å, order 0.92"], "dipole_D": 1.36, "symmetry_number": 3}, "SiCl3CH3": {"spin": "singlet", "reacting_bonds": ["Si–C 1.84 Å, order 1.18"], "charges_e": ["Si +0.36"], "dipole_D": 2.03, "symmetry_number": 3}}, "reaction_enthalpy_at_298_K_kJ_mol": {"ωB97M-V": -27.2, "PW6B95-D3(BJ)": -23.8, "PBE0-D3(BJ)": -20.3, "r²SCAN-D4": -16.4, "CCSD(T)": -22.9, "range": "10.8 kJ/mol, 49% of their mean size", "signs": "agree"}, "of_which_zero_point_kJ_mol": 4.5, "reaction_entropy_at_298_K_J_mol_K": 0.6, "ωB97M-V_reaction_free_energy_at_1_bar_kJ_mol": {"100 °C": -27.1, "200 °C": -26.4, "300 °C": -25.6, "400 °C": -24.6}, "paths": [{"whole_spin": "singlet", "tries": 128, "path": "The lowest found, which DFT didn't confirm whole, so it has no rate. A lower one may exist.", "stages": [{"no_saddle_in_DFT": "The potential has one between the reactants' complex and the products' complex. DFT converged one from it, but its descents didn't reach those minima.", "electronic_energy_of_the_potentials_saddle_over_the_free_reactants_kJ_mol": {"ωB97M-V": 198.7, "PW6B95-D3(BJ)": 164.6, "PBE0-D3(BJ)": 181.0, "r²SCAN-D4": 190.4, "range": "34.1 kJ/mol, 19% of their mean size", "signs": "agree"}}]}], "run_times": ["search over shapes, conformers and spins, with the learned potential OrbMol-v2, 4 runs (8 atoms): 11 to 23 s each on 4 vCPUs (AMD EPYC, Intel Xeon).", "ωB97X-D3(BJ) relaxations and vibrations, and single points in four functionals, in PySCF, 3 runs (8 atoms): 155 to 576 s each on 8 vCPUs (AMD EPYC).", "ωB97X-D3(BJ) relaxations and vibrations, and single points in four functionals, in PySCF (8 atoms): 507 s on 16 vCPUs (Intel Xeon).", "search for a reaction's path, with the learned potential OrbMol-v2, 2 runs (16 atoms): 217 to 504 s each on 16 vCPUs (AMD EPYC, Intel Xeon).", "ωB97X-D3(BJ) saddle search and vibrations, and single points in four functionals, in PySCF (16 atoms): 40,599 s on 32 vCPUs (AMD EPYC).", "CCSD(T) in a triple-zeta basis, and MP2 in that and a quadruple-zeta one, in PySCF, 2 runs (8 atoms): 288 to 796 s each on 8 vCPUs (AMD EPYC).", "CCSD(T) in a triple-zeta basis, and MP2 in that and a quadruple-zeta one, in PySCF, 2 runs (8 atoms): 1,452 to 2,582 s each on 16 vCPUs (AMD EPYC)."]}